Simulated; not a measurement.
{"formula": "La3InSe2", "space_group": "Immm", "property": "Bader charges", "method": {"name": "r²SCAN+rVV10, with Bader's analysis of the density", "program": "our DFT code", "known_error": "In our tests on over 100 crystals, our DFT code's and VASP's mean charges of an element differed by 0.01 e in the median, and by about 0.3 e at most, in perchlorates, where our DFT code's match a calculation with all the electrons."}, "notes": ["A Bader charge is not an oxidation state: in a salt it's usually smaller, and in an alloy it also counts how the atoms share the space.", "Our own script averages the atoms' charges, and gives any maximum of the density on a bond between two like atoms of a non-metal or metalloid to those atoms.", "Electrons between the atoms, as in an electride, count as an atom's unless the density has a maximum there."], "structure": {"cell": {"a": 4.304, "b": 6.254, "c": 13.584}, "sites": [["La", "2a", 0, 0, 0], ["La", "4i", 0, 0, 0.3231], ["In", "2d", 0.5, 0, 0.5], ["Se", "4j", 0.5, 0, 0.1644]], "relaxed_in": "r²SCAN+rVV10", "starting_structure": "a guess, made by putting other elements into a known structure and scaling its cell"}, "values": {"mean_charges_e": {"La": 1.5, "In": -1.59, "Se": -1.46}, "mean_basin_volumes_Å3": {"La": 24.6, "In": 41.5, "Se": 33.7}}, "ground_state": {"method": "r²SCAN+rVV10", "program": "our DFT code", "energy_above_hull_meV_per_atom": 51, "magnetic_order": "none"}, "run_times": {"this_property": ["Our DFT code, r²SCAN+rVV10 single point with Bader charges (6 atoms, 480 k-points): 33 s on 4 vCPUs (AMD EPYC)."]}}